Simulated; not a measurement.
{"material": "P4₂/mnm TiO₂(100) on Fm-3m LaP(100)", "family": "junctions of semiconductors and insulators", "design": {"substrate": "LaP", "film": "TiO2", "fit": 1}, "method": "One abrupt interface between two stoichiometric slabs in vacuum, at 0 K, with the film strained to the substrate. Indices are on the axes of each space group's standard setting. Each crystal was relaxed beforehand in r²SCAN+rVV10 in VASP. The learned potential PET-MAD ranked its faces and endings, and with D3 chose the arrangement, and but for magnetic metals and some other magnets set the film's thinning and inner displacements and each slab's far face, which DFT holds as they are. r²SCAN+rVV10 in our DFT code (PAW, 480 eV, dipole correction) relaxed up to 6 Å on each side of the interface, and the same atoms of each slab alone, for up to three pairs of endings. The values are those of the pair with the highest work of separation less the cost of its two cuts, which is the potential's less what the bare slabs gain in DFT. Band edges are those of the unstrained bulk crystals in HSE06, plus any spin–orbit shift from r²SCAN in VASP, lined up by the atoms' potentials in each slab's middle, and followed to the interface along any field there.", "check_against_measurements": {"summary": "The valence offsets were compared with published measurements on 103 pairs, whatever face was measured, and the conduction offsets on 40, many of them derived from measured gaps. They were 0.91 and 0.93 eV off (root mean square). Half of the valence offsets were within 0.38 eV, but 19 missed by over 1 eV, and the worst by 3.9 eV. Sorted afterwards, those with a face that is said to be made neutral by a partly filled plane, or with a warning of a field, did no better than predicting no change, and those with a gap of over 6 eV were about 1.2 eV off. The work and the dipole are unchecked. About a fifth of the library was added after this comparison: most of its magnets, ordered alloys and semimetals, every crystal of over 24 atoms, and those with Pr, Nd or a noble gas.", "properties": {"valence offset": {"bar": "missed, with a mean error in a change of 0.92 eV, against a bar of 0.35 and 1.76 for predicting no change", "least_change_taken_as_resolved": "0.95 eV"}, "conduction offset": {"bar": "missed, with a mean error in a change of 0.70 eV, against a bar of 0.35 and 1.42 for predicting no change", "least_change_taken_as_resolved": "0.95 eV"}}}, "known_limit": "Our DFT code often warns that a k-mesh, which is shifted off Γ, lacks the crystal's symmetry. For 107 bulk crystals with that warning, the HSE06 gaps were within 0.1 eV of VASP's. Its effect on the slabs is untested.", "warnings": ["Nothing tests how far the two crystals would react in time, or whether this interface could be grown. Other faces, endings or oxygen contents can give very different values."], "caution": "Some of these results are doubtful; see the notes after them.", "substrate": {"formula": "LaP", "space_group": "Fm-3m", "lattice_lengths_A": [6.05, 6.05, 6.05], "face": "(100)", "cells_in_the_ending": 1, "outer_planes_before_relaxing": "LaP, LaP at 3.0 Å", "on_the_relaxed_bare_face": "each element's outermost atom lies at a depth of 0.0 Å for P and 0.0 Å for La", "hse06_gap_eV": 0.07, "r2scan_rvv10_gap_without_spin_orbit_coupling_eV": 0.05, "spin_orbit_coupling_included": true, "bare_ionisation_energy_eV": 3.98, "bare_electron_affinity_eV": 3.91}, "film": {"formula": "TiO2", "space_group": "P4_2/mnm", "lattice_lengths_A": [4.587, 4.587, 2.957], "face": "(100)", "cells_in_the_ending": 1, "outer_planes_before_relaxing": "O, Ti at 0.9 Å, O at 1.8 Å, O at 2.3 Å", "on_the_relaxed_bare_face": "each element's outermost atom lies at a depth of 0.0 Å for O and 0.9 Å for Ti", "note": "The lattice lengths are the unstrained crystal's, and the bare levels the strained film's.", "hse06_gap_eV": 3.37, "r2scan_rvv10_gap_without_spin_orbit_coupling_eV": 2.21, "spin_orbit_coupling_included": false, "bare_ionisation_energy_eV": 8.29, "bare_electron_affinity_eV": 4.92}, "fit": "4 cells of TiO₂(100) on 3 of LaP(100), with [001] along [001], in 54.9 Å² and 144 atoms; the film is strained by +2.3% and −1.1% in the plane and −0.3% along its normal", "values": {"valence_offset_eV": -3.23, "conduction_offset_eV": 0.07, "work_of_separation_J_per_m2": 0.58, "shortest_distance_across_A": 2.5, "interface_dipole_eV": 1.08, "alignment": "between types I and II, as the two conduction edges are nearly level"}, "standard_errors": {"valence_offset_eV": 0.2, "conduction_offset_eV": 0.2, "interface_dipole_eV": 0.2}, "definitions": {"valence_offset_eV": "The film's valence edge less the substrate's.", "conduction_offset_eV": "The film's conduction edge less the substrate's.", "work_of_separation_J_per_m2": "The energy to part the interface into two relaxed slabs, with the film still strained.", "shortest_distance_across_A": "The shortest distance between an atom of the substrate and one of the film.", "interface_dipole_eV": "How far joining raises the film's levels against the substrate's, from where a common vacuum level puts them.", "standard_errors": "Rough allowances for tied endings, a field in a slab, charge in r²SCAN's bands or a semimetal's gap on the k-mesh. They aren't statistical, and leave out the method's own error."}, "search": ["the learned potential PET-MAD, with D3's dispersion, relaxed 32 placings, and has a work of separation of 0.88 J/m² for this one", "LaP ends, before relaxing and in one cell of its face, in LaP, LaP at 3.0 Å", "TiO₂ ends, before relaxing and in one cell of its face, in O, Ti at 0.9 Å, O at 1.8 Å, O at 2.3 Å"], "other_endings": [], "bonding": "shortest distance across 2.50 Å (O–La, the film's atom first); contacts within 1.17 times their covalent radii and 0.7 Å of both atoms' shortest: O–La 5.5 per nm² at 2.50–2.64 Å", "structure": {"cell_A": [[4.278, 4.278, 0.0], [-8.556, 4.278, 0.0], [0.0, 0.0, 56.0]], "symbols": "La P La P La P La P La P La P La P La P La P La P La P La P La P La P La P La P La P La P La P La P La P La P La P La P O Ti O O Ti O O Ti O O Ti O O Ti O O Ti O O Ti O O Ti O O Ti O O Ti O O Ti O O Ti O O Ti O O Ti O O Ti O O Ti O O Ti O O Ti O O Ti O O Ti O O Ti O O Ti O O Ti O O Ti O O Ti O O Ti O O Ti O O Ti O O Ti O O Ti O O Ti O O Ti O", "substrate_atoms": 48, "positions_from_the_learned_potential_A": [[-2.14, 6.43, 7.34], [-4.28, 4.29, 7.29], [-4.28, 4.29, 10.28], [-2.14, 6.42, 10.25], [-2.14, 6.42, 13.26], [-4.28, 4.28, 13.26], [-4.28, 4.28, 16.28], [-2.14, 6.42, 16.28], [-2.14, 6.42, 19.31], [-4.28, 4.28, 19.31], [-4.28, 4.28, 22.33], [-2.14, 6.42, 22.33], [-2.14, 6.41, 25.37], [-4.28, 4.27, 25.37], [-4.28, 4.28, 28.49], [-2.13, 6.39, 28.28], [2.14, 2.15, 7.34], [-0.0, 0.01, 7.29], [0.0, 0.01, 10.28], [2.13, 2.14, 10.25], [2.14, 2.14, 13.26], [0.0, 0.0, 13.26], [0.0, 0.0, 16.28], [2.14, 2.14, 16.28], [2.14, 2.14, 19.31], [0.0, 0.0, 19.31], [0.0, 0.0, 22.33], [2.14, 2.14, 22.33], [-6.41, 6.4, 25.34], [-4.27, 8.54, 25.32], [-4.26, 8.53, 28.44], [2.08, 2.18, 28.18], [-2.14, 2.15, 7.34], [-0.0, 4.29, 7.29], [0.0, 4.29, 10.28], [-2.14, 2.14, 10.25], [-2.14, 2.14, 13.26], [0.0, 4.28, 13.26], [0.0, 4.28, 16.28], [-2.14, 2.14, 16.28], [-2.14, 2.14, 19.31], [0.0, 4.28, 19.31], [0.0, 4.28, 22.33], [-2.14, 2.14, 22.33], [-2.13, 2.13, 25.34], [-0.01, 4.28, 25.28], [0.01, 4.26, 28.33], [-2.08, 2.07, 28.21], [0.19, 1.97, 48.71], [-0.52, 0.55, 47.77], [-7.16, 5.05, 46.97], [-1.36, 1.39, 46.4], [-1.04, 3.16, 45.52], [-3.72, 8.02, 44.63], [0.03, 2.14, 44.13], [-0.53, 0.4, 43.23], [-7.32, 5.21, 42.32], [-1.44, 1.46, 41.85], [-1.07, 3.07, 40.94], [-3.75, 8.04, 40.03], [-0.0, 2.16, 39.57], [-0.53, 0.4, 38.65], [-7.32, 5.21, 37.74], [-1.44, 1.46, 37.28], [-1.07, 3.07, 36.37], [-3.73, 8.02, 35.37], [-0.01, 2.11, 34.88], [-0.47, 0.46, 34.06], [-7.23, 5.15, 33.06], [-1.31, 1.33, 32.45], [-1.13, 3.21, 31.84], [-3.62, 7.91, 30.82], [-5.15, 3.04, 48.71], [-1.59, 5.9, 47.77], [0.32, 6.12, 46.97], [-2.43, 6.74, 46.4], [-6.39, 4.23, 45.52], [-0.51, 4.81, 44.63], [-5.32, 3.21, 44.13], [-1.6, 5.74, 43.23], [0.16, 6.28, 42.32], [-2.51, 6.81, 41.85], [-6.42, 4.14, 40.94], [-0.54, 4.83, 40.03], [-5.35, 3.23, 39.57], [-1.6, 5.74, 38.65], [0.16, 6.28, 37.74], [-2.51, 6.81, 37.28], [-6.42, 4.14, 36.37], [-0.51, 4.79, 35.42], [-5.35, 3.17, 34.98], [-1.53, 5.8, 34.15], [0.22, 6.19, 33.22], [-2.36, 6.65, 32.53], [-6.36, 4.18, 31.81], [-0.26, 4.55, 30.75], [2.33, 4.11, 48.71], [1.61, 2.69, 47.77], [-5.03, 7.19, 46.97], [0.78, 3.53, 46.4], [1.1, 5.3, 45.52], [-5.86, 5.88, 44.63], [2.17, 4.28, 44.13], [1.61, 2.54, 43.23], [-5.19, 7.35, 42.32], [0.7, 3.6, 41.85], [1.07, 5.2, 40.94], [-5.89, 5.9, 40.03], [2.14, 4.3, 39.57], [1.61, 2.54, 38.65], [-5.19, 7.35, 37.74], [0.7, 3.6, 37.28], [1.07, 5.2, 36.37], [-5.85, 5.87, 35.41], [2.18, 4.29, 34.89], [1.64, 2.62, 34.02], [-5.13, 7.25, 33.06], [0.8, 3.5, 32.65], [1.08, 5.42, 31.84], [-5.25, 5.26, 30.67], [-3.01, 5.18, 48.71], [-3.73, 3.76, 47.77], [-1.82, 3.99, 46.97], [-4.57, 4.6, 46.4], [-4.25, 6.37, 45.52], [-2.65, 2.67, 44.63], [-3.18, 5.35, 44.13], [-3.74, 3.61, 43.23], [-1.98, 4.14, 42.32], [-4.65, 4.67, 41.85], [-4.28, 6.27, 40.94], [-2.68, 2.69, 40.03], [-3.21, 5.37, 39.57], [-3.74, 3.61, 38.65], [-1.98, 4.14, 37.74], [-4.65, 4.67, 37.28], [-4.28, 6.27, 36.37], [-2.65, 2.65, 35.45], [-3.16, 5.36, 34.98], [-3.71, 3.71, 34.14], [-1.9, 4.07, 33.22], [-4.56, 4.58, 32.8], [-4.17, 6.37, 31.82], [-2.74, 2.76, 31.03]], "relaxed_positions_A": [[-2.14, 6.43, 7.34], [-4.28, 4.29, 7.29], [-4.28, 4.29, 10.28], [-2.14, 6.42, 10.25], [-2.14, 6.42, 13.26], [-4.28, 4.28, 13.26], [-4.28, 4.28, 16.28], [-2.14, 6.42, 16.28], [-2.14, 6.42, 19.31], [-4.28, 4.28, 19.31], [-4.28, 4.28, 22.33], [-2.14, 6.42, 22.33], [-2.14, 6.42, 25.38], [-4.27, 4.27, 25.4], [-4.27, 4.27, 28.47], [-2.12, 6.39, 28.34], [2.14, 2.15, 7.34], [-0.0, 0.01, 7.29], [0.0, 0.01, 10.28], [2.13, 2.14, 10.25], [2.14, 2.14, 13.26], [0.0, 0.0, 13.26], [0.0, 0.0, 16.28], [2.14, 2.14, 16.28], [2.14, 2.14, 19.31], [0.0, 0.0, 19.31], [0.0, 0.0, 22.33], [2.14, 2.14, 22.33], [-6.4, 6.4, 25.34], [-4.26, 8.54, 25.34], [-4.25, 8.53, 28.42], [2.09, 2.19, 28.23], [-2.14, 2.15, 7.34], [-0.0, 4.29, 7.29], [0.0, 4.29, 10.28], [-2.14, 2.14, 10.25], [-2.14, 2.14, 13.26], [0.0, 4.28, 13.26], [0.0, 4.28, 16.28], [-2.14, 2.14, 16.28], [-2.14, 2.14, 19.31], [0.0, 4.28, 19.31], [0.0, 4.28, 22.33], [-2.14, 2.14, 22.33], [-2.13, 2.13, 25.34], [-0.0, 4.28, 25.3], [0.0, 4.27, 28.32], [-2.06, 2.05, 28.28], [0.2, 1.97, 48.72], [-0.52, 0.55, 47.78], [-7.16, 5.05, 46.98], [-1.35, 1.39, 46.4], [-1.03, 3.16, 45.53], [-3.72, 8.02, 44.64], [0.04, 2.14, 44.14], [-0.52, 0.4, 43.23], [-7.32, 5.21, 42.32], [-1.43, 1.46, 41.86], [-1.06, 3.06, 40.94], [-3.74, 8.04, 40.03], [0.0, 2.16, 39.57], [-0.52, 0.4, 38.66], [-7.32, 5.21, 37.75], [-1.43, 1.46, 37.28], [-1.06, 3.06, 36.37], [-3.73, 8.03, 35.41], [-0.02, 2.12, 34.92], [-0.47, 0.46, 34.07], [-7.24, 5.15, 33.1], [-1.32, 1.33, 32.49], [-1.13, 3.21, 31.84], [-3.64, 7.93, 30.86], [-5.15, 3.04, 48.72], [-1.59, 5.9, 47.78], [0.33, 6.12, 46.98], [-2.42, 6.73, 46.4], [-6.38, 4.23, 45.53], [-0.51, 4.81, 44.64], [-5.31, 3.2, 44.14], [-1.59, 5.74, 43.23], [0.17, 6.28, 42.32], [-2.5, 6.81, 41.86], [-6.41, 4.13, 40.94], [-0.53, 4.83, 40.03], [-5.34, 3.23, 39.57], [-1.59, 5.74, 38.66], [0.17, 6.28, 37.75], [-2.5, 6.81, 37.28], [-6.41, 4.13, 36.37], [-0.52, 4.8, 35.46], [-5.35, 3.18, 35.0], [-1.53, 5.8, 34.14], [0.21, 6.18, 33.24], [-2.37, 6.66, 32.55], [-6.37, 4.19, 31.82], [-0.28, 4.57, 30.78], [2.34, 4.11, 48.72], [1.62, 2.69, 47.78], [-5.02, 7.19, 46.98], [0.78, 3.53, 46.4], [1.1, 5.3, 45.53], [-5.85, 5.88, 44.64], [2.18, 4.27, 44.14], [1.62, 2.53, 43.23], [-5.18, 7.34, 42.32], [0.71, 3.6, 41.86], [1.08, 5.2, 40.94], [-5.88, 5.9, 40.03], [2.14, 4.3, 39.57], [1.62, 2.53, 38.66], [-5.18, 7.34, 37.75], [0.71, 3.6, 37.28], [1.08, 5.2, 36.37], [-5.86, 5.88, 35.45], [2.17, 4.3, 34.92], [1.64, 2.63, 34.03], [-5.14, 7.25, 33.1], [0.79, 3.51, 32.67], [1.08, 5.41, 31.84], [-5.28, 5.29, 30.69], [-3.01, 5.18, 48.72], [-3.73, 3.76, 47.78], [-1.81, 3.98, 46.98], [-4.56, 4.59, 46.4], [-4.24, 6.37, 45.53], [-2.65, 2.67, 44.64], [-3.17, 5.34, 44.14], [-3.73, 3.6, 43.23], [-1.97, 4.14, 42.32], [-4.64, 4.67, 41.86], [-4.27, 6.27, 40.94], [-2.67, 2.69, 40.03], [-3.2, 5.37, 39.57], [-3.73, 3.6, 38.66], [-1.97, 4.14, 37.75], [-4.64, 4.67, 37.28], [-4.27, 6.27, 36.37], [-2.67, 2.67, 35.49], [-3.17, 5.36, 35.0], [-3.7, 3.7, 34.13], [-1.89, 4.07, 33.24], [-4.57, 4.59, 32.82], [-4.18, 6.38, 31.83], [-2.76, 2.77, 31.07]], "largest_force_eV_per_A": 0.06}, "notes_on_the_results": {"warnings": ["The slab of LaP carries a field, by which its levels are put 0.16 eV higher at the interface than in its middle. The values are less sure for that.", "r²SCAN all but closes LaP's gap, so its edges are less sure.", "The slab of TiO₂ carries a field, by which its levels are put 0.20 eV lower at the interface than in its middle. The values are less sure for that.", "In r²SCAN's narrower gaps the two crystals' bands overlap, so charge that passes between them may make the offsets too small."]}, "run_times": ["structure search with the learned potential PET-MAD and D3 (144 atoms): 306 s on 16 vCPUs (AMD EPYC).", "r²SCAN+rVV10 potentials and edges of a bulk crystal in our DFT code, 2 runs (2 to 6 atoms): 4 to 5 s each on 16 vCPUs (AMD EPYC).", "HSE06 band edges of a bulk crystal in our DFT code, 2 runs (2 to 6 atoms): 6 s each on 16 vCPUs (AMD EPYC).", "r²SCAN+rVV10 relaxation of a slab in our DFT code, 3 runs (48 to 144 atoms): 45 to 444 s each on 16 vCPUs (AMD EPYC, Intel Xeon).", "r²SCAN+rVV10 single point of a slab in our DFT code, 3 runs (48 to 144 atoms): 33 to 616 s each on 16 vCPUs (AMD EPYC)."]}